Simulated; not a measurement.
{"property": "cleavage with guests", "host": "Si", "host_structure": "diamond-cubic", "plane": "(1 1 1)", "guest": "Be on Si sites", "coverage": "1.95 per nm², which is 1 in 4 of the plane's own cells", "series": ["The cleavage of diamond-cubic Si on (1 1 1), with guests on Si sites, 1 in 4 cells", "The cleavage of diamond-cubic Si on (1 1 1), with Be on Si sites"], "definition": "The guests lie in an ordered sheet at the cut. The work of separation is the energy to part the crystal at a cut, per unit area, and so is the sum of the two new faces' energies. The rigid one moves the two sides apart with no atom relaxed, and the traction is its slope with the opening. The relaxed work's change for each guest is the guest's energy on the new face less that in the crystal, which is the segregation energy in Rice and Wang's theory of embrittlement. A negative one weakens the crystal. The number of guests is fixed, as in a fast fracture, and every cell is neutral. The relaxed work takes them from their lowest form in the crystal to their lowest on a face, and the rigid one parts the crystal as it has relaxed around them. The rigid values are those of one cut. The cut one layer further along, or one that leaves the guests on the other half, can be weaker. Other defects of the same atoms in the crystal, such as an interstitial guest beside a vacancy, weren't searched, and may be lower. The z axis is the plane's normal, so a slab's upper face is (1 1 1).", "method": "r²SCAN in VASP 6.6.1 (a patched build), on 48 sites that are 18.8 Å thick, in a cell of 7.69 × 7.69 Å at 60°, with about 12.5 Å of vacuum once they're apart. The learned potential PET-MAD ranked the plane's cuts, of which r²SCAN's lowest was taken, and searched the clean faces for a reconstruction in this cell. It then relaxed the guest from the faces' outermost Si sites, and from each sort of Si site in the crystal, in 101 relaxations. r²SCAN relaxed the lowest forms, and every value and structure here is DFT's. In the crystal the plane's lattice and the cell's lean were held, and its height relaxed on the coarser mesh, so the traction at no opening isn't quite zero. Moments were tried with the guest in the crystal and on a face. Proposed forms in which a layer peels off, or a whole dense plane of a clean face slides onto other sites, were left out, since in a metastable crystal they begin another phase. The slab's middle, with 16 of its atoms, was held as in the crystal. The rest was relaxed on 9 k-points, and the energy is on 25 k-points, with Gaussian smearing of 0.1 eV and, where its faces differ, a dipole correction. A relaxation had that only if the slab has a gap and its two vacuum levels differ by over 1 eV. The closed cell has the same points in the plane, and its cut was opened by lengthening its third vector, with fewer points along that as it opens. All values are from plane waves to 600 eV and the PAW datasets Si and Be. Stresses were corrected for the basis's Pulay stress. Moments, parallel on each face, were tried on the atoms that lose bonds, in the rigid cut and in any low slab with a gap under 0.6 eV. A magnetic state is given if it's over 4 meV lower, so where moments are just setting in, a traction can be too high by a few per cent of the peak. PBEsol and r²SCAN+rVV10 repeated the key energies, and the traction at r²SCAN's peak, as single points on its structures, strained to their own lattices, but for r²SCAN+rVV10, which is on r²SCAN's. HSE06 repeated the relaxed work on the unstrained structures and 4 k-points, with r²SCAN's change to the finer mesh added. The other functionals had the starting moments of r²SCAN's magnetic states, and tried no others. Bader's charges are from critic2. Its grid moves them by up to 0.07 e among the perfect crystal's like atoms, whose mean is given. In Si's buckled faces they make the raised atoms positive, though those are usually held to take the electrons, so they aren't a measure of how the dangling bonds are filled. Neighbours are listed out to 2.87 Å, or to 1.22 times the nearest one's distance if that is more, and gaps are those on the k-mesh. There is no spin–orbit coupling, zero-point motion or temperature.", "known_errors": "Values of this sort haven't been checked against measurements. In a few tests, a finer k-mesh, a thicker slab or single points in a second code, our DFT code, moved a guest's change in the relaxed work by about 0.01 eV, or under 1% of its cell's work. A harder search of 9 random cases moved none by over 0.01 eV. Those forms are included, but a face, or a guest on a site, may have a lower one too. The changes in the rigid work and the traction depend far more on the guest's form, and on how it lies to the cut: with N in AlN, two equally low forms give the first as 0.0 and −1.0 eV. ", "doubts": ["Some of these results are doubtful; see the notes after them."], "change_in_the_relaxed_work_eV_per_guest": {"r2SCAN": -1.8, "PBEsol": -1.62, "r2SCAN+rVV10": -1.83, "HSE06": -2.23}, "agreement_on_that_change": "The methods agree on the sign. They span 0.61 eV, or 33% of their mean size.", "change_in_the_relaxed_work_percent": {"r2SCAN": -18.6, "PBEsol": -17.9, "r2SCAN+rVV10": -17.3, "HSE06": -22.7}, "change_in_the_rigid_work_eV_per_guest": {"r2SCAN": -1.0, "PBEsol": -0.91, "r2SCAN+rVV10": -1.0}, "change_in_the_peak_traction_percent": {"r2SCAN": -7.5, "PBEsol": -6.4, "r2SCAN+rVV10": -7.3}, "agreement_on_the_traction's_change": "The methods agree on the sign. They span 1.1 percentage points, or 16% of their mean size.", "relaxed_work_of_separation_J_per_m2": {"with_guests": {"r2SCAN": 2.47, "PBEsol": 2.33, "r2SCAN+rVV10": 2.73, "HSE06": 2.36}, "clean": {"r2SCAN": 3.03, "PBEsol": 2.84, "r2SCAN+rVV10": 3.3, "HSE06": 3.06}}, "peak_traction_GPa": {"with_guests": {"r2SCAN": 20.6, "PBEsol": 20.0, "r2SCAN+rVV10": 21.1}, "clean": {"r2SCAN": 22.2, "PBEsol": 21.4, "r2SCAN+rVV10": 22.7}}, "cut": {"bonds_broken_in_the_cell": "4 Si–Si of 2.36 Å", "outermost_atoms": "4 Si on both faces", "gap_between_its_atomic_planes_ang": 2.36}, "perfect_crystal_r2SCAN": {"space_group": "Fd-3m (227)", "conventional_cell_to_which_the_indices_refer": {"a_ang": 5.44}, "gap_eV": 0.8, "atoms": [{"element": "Si", "neighbours_ang": "4 Si at 2.356", "bader_charge_e": 0.0}]}, "guest_in_the_crystal_r2SCAN": {"distance_from_the_cut's_middle_ang": 1.1, "neighbours_ang": "1 Si at 2.185, 3 Si at 2.306", "bader_charge_e": 1.41, "expansion_along_the_normal_ang": 0.0, "gap_eV": 0.0, "starts_on_the_coarser_mesh": [{"start": "one of the search's", "ended": "as the one given"}, {"start": "a shake of the best", "energy_eV": 0.0}], "structure": {"cell_ang": [[7.693, 0.0, 0.0], [3.847, 6.663, 0.0], [0.0, 0.0, 18.842]], "atoms_ang": ["Si 1.923 1.110 1.082", "Si 3.824 2.208 1.960", "Si 3.850 2.223 4.314", "Si 5.770 3.331 5.106", "Si 5.770 3.331 7.461", "Si 7.694 4.442 8.241", "Si 7.693 4.441 10.597", "Si 9.617 5.552 11.381", "Si 9.617 5.552 13.735", "Si 11.537 6.661 14.545", "Si 11.608 6.702 16.887", "Si 3.854 4.438 1.176", "Si 5.770 5.578 1.960", "Si 5.770 5.548 4.314", "Si 7.692 6.663 5.098", "Si 7.694 6.662 7.455", "Si 9.617 7.773 8.241", "Si 9.617 7.774 10.597", "Si 11.540 8.884 11.385", "Si 11.541 8.883 13.741", "Si 13.463 9.997 14.545", "Si 13.463 9.916 16.887", "Si 15.376 11.110 17.663", "Si 5.770 1.119 1.176", "Si 7.716 2.208 1.960", "Si 7.690 2.223 4.314", "Si 9.617 3.330 5.098", "Si 9.617 3.332 7.455", "Si 11.540 4.442 8.241", "Si 11.540 4.441 10.597", "Si 13.463 5.552 11.385", "Si 13.463 5.553 13.741", "Si 15.390 6.661 14.545", "Si 15.319 6.702 16.887", "Si 17.310 7.761 17.663", "Si 7.686 4.438 1.176", "Si 9.617 5.552 1.952", "Si 9.617 5.552 4.311", "Si 11.541 6.663 5.098", "Si 11.539 6.662 7.455", "Si 13.463 7.773 8.240", "Si 13.463 7.773 10.598", "Si 15.387 8.884 11.385", "Si 15.386 8.883 13.741", "Si 17.310 9.994 14.534", "Si 17.310 9.994 16.890", "Si 19.244 11.110 17.663", "Be 13.463 7.773 17.739"]}}, "guest_on_a_face_r2SCAN": {"face": "upper", "height_over_the_host's_outermost_atom_ang": -0.82, "neighbours_ang": "1 Si at 2.143, 2 Si at 2.179", "bader_charge_e": 1.48, "slab_gap_eV": 0.39, "ionisation_energy_of_the_highest_filled_level_which_may_be_a_surface_state_eV": {"upper_face": 5.0, "lower_face": 5.02}, "starts_on_the_coarser_mesh": [{"start": "one of the search's", "ended": "as the one given"}, {"start": "one of the search's", "energy_eV": 0.06, "face": "upper", "height_over_the_host's_outermost_atom_ang": -0.91, "neighbours_ang": "1 Si at 2.130, 2 Si at 2.184, 1 Si at 2.745"}, {"start": "one of the search's", "energy_eV": 0.44, "face": "upper", "height_over_the_host's_outermost_atom_ang": -0.01, "neighbours_ang": "3 Si at 2.145"}, {"start": "one of the search's", "energy_eV": 0.14, "face": "upper", "height_over_the_host's_outermost_atom_ang": -0.79, "neighbours_ang": "1 Si at 2.127, 2 Si at 2.148, 1 Si at 2.765"}, {"start": "a trial of moments", "energy_eV": 0.11, "face": "upper", "height_over_the_host's_outermost_atom_ang": -0.08, "neighbours_ang": "3 Si at 2.148", "moment_muB": 0.0}, {"start": "a trial of moments on the proposal", "energy_eV": 0.07, "face": "upper", "height_over_the_host's_outermost_atom_ang": -0.92, "neighbours_ang": "1 Si at 2.129, 2 Si at 2.185, 1 Si at 2.736"}, {"start": "a trial of moments on the proposal", "energy_eV": 0.11, "face": "upper", "height_over_the_host's_outermost_atom_ang": -0.17, "neighbours_ang": "3 Si at 2.147", "moment_muB": 0.0}, {"start": "a trial of moments on the proposal", "energy_eV": 0.15, "face": "upper", "height_over_the_host's_outermost_atom_ang": -0.79, "neighbours_ang": "1 Si at 2.127, 2 Si at 2.149, 1 Si at 2.761"}, {"start": "a shake of the best", "energy_eV": 0.0}, {"start": "a shake of a magnetic form", "energy_eV": 0.1, "face": "upper", "height_over_the_host's_outermost_atom_ang": -0.18, "neighbours_ang": "1 Si at 2.143, 2 Si at 2.154", "moment_muB": 0.0}], "structure": {"cell_ang": [[7.693, 0.0, 0.0], [3.847, 6.663, 0.0], [0.0, 0.0, 29.0]], "atoms_ang": ["Si 1.922 0.014 6.335", "Si 3.845 1.139 5.852", "Si 3.845 2.283 9.404", "Si 5.769 3.318 10.250", "Si 5.769 3.331 12.532", "Si 7.692 4.442 13.317", "Si 7.692 4.442 15.672", "Si 9.615 5.552 16.458", "Si 9.615 5.513 18.787", "Si 11.528 6.573 19.677", "Si 11.517 7.529 22.172", "Si 3.845 3.110 7.169", "Si 5.769 4.500 7.117", "Si 5.769 5.481 9.334", "Si 7.692 6.651 10.077", "Si 7.692 6.663 12.532", "Si 9.615 7.773 13.317", "Si 9.615 7.773 15.672", "Si 11.539 8.883 16.458", "Si 11.538 8.841 18.856", "Si 13.462 9.977 19.611", "Si 13.462 10.641 21.926", "Si 15.373 11.948 21.903", "Si 5.769 0.013 6.335", "Si 7.692 1.139 5.852", "Si 7.692 2.283 9.404", "Si 9.615 3.319 10.250", "Si 9.615 3.331 12.532", "Si 11.539 4.442 13.317", "Si 11.539 4.442 15.672", "Si 13.462 5.552 16.458", "Si 13.462 5.566 18.769", "Si 15.396 6.573 19.677", "Si 15.407 7.529 22.172", "Si 17.309 8.553 22.971", "Si 7.692 3.110 7.169", "Si 9.615 4.499 7.116", "Si 9.615 5.482 9.333", "Si 11.538 6.651 10.077", "Si 11.539 6.663 12.532", "Si 13.462 7.773 13.317", "Si 13.462 7.773 15.672", "Si 15.385 8.883 16.458", "Si 15.386 8.841 18.856", "Si 17.309 10.019 19.529", "Si 17.309 10.615 21.783", "Si 19.244 11.948 21.903", "Be 13.462 8.510 22.150"]}}, "clean_slab_r2SCAN": {"ionisation_energy_of_the_highest_filled_level_which_may_be_a_surface_state_eV": 4.97, "largest_move_from_the_crystal's_sites_ang": 1.62, "gain_over_the_plane's_own_cell_by_reconstructing_J_per_m2": 0.12}, "rigid_opening_with_guests_r2SCAN": {"columns": ["opening_ang", "energy_J_per_m2", "traction_GPa", "gap_eV", "largest_moment_muB"], "rows": ["0 | 0.0 | -0.24 | 0.0 | –", "0.25 | 0.232 | 15.9 | 0.0 | –", "0.45 | 0.601 | 20.0 | 0.0 | –", "0.58 | 0.866 | 20.6 | 0.0 | –", "0.65 | 1.01 | 20.5 | 0.0 | –", "0.9 | 1.504 | 18.7 | 0.0 | –", "1.4 | 2.275 | 12.3 | 0.0 | 0.18", "2.2 | 2.746 | 2.4 | 0.0 | 0.24", "apart | 2.881 | – | 0.0 | 0.26"]}, "rigid_opening_clean_r2SCAN": {"columns": ["opening_ang", "energy_J_per_m2", "traction_GPa", "gap_eV", "largest_moment_muB"], "rows": ["0 | 0.0 | 0.01 | 0.81 | –", "0.25 | 0.252 | 17.1 | 0.78 | –", "0.45 | 0.648 | 21.6 | 0.74 | –", "0.6 | 0.979 | 22.2 | 0.7 | –", "0.65 | 1.09 | 22.2 | 0.68 | –", "0.9 | 1.627 | 20.5 | 0.51 | –", "1.4 | 2.517 | 13.9 | 0.2 | 0.09", "2.2 | 3.052 | 2.63 | 0.53 | 0.24", "apart | 3.193 | – | 0.68 | 0.26"]}, "notes_on_the_results": {"doubts": ["The clean slab's relaxation reaches its held middle, whose bonds changed by up to 4.2% and whose forces reach 0.6 eV/Å. So a thicker slab may give a lower work."]}, "run_times": ["r²SCAN relaxation of the crystal, in VASP (2 atoms): 70 s on 16 vCPUs (AMD EPYC).", "a search of cuts and their faces on the learned potential PET-MAD (12 atoms): 92 s on 16 vCPUs (AMD EPYC).", "r²SCAN relaxation of a slab, in VASP, 2 runs (12 atoms): 86 to 318 s each on 16 vCPUs (AMD EPYC).", "r²SCAN relaxation of a slab, from a shake, in VASP (12 atoms): 446 s on 16 vCPUs (AMD EPYC).", "a search of faces in a wider cell on the learned potential PET-MAD (48 atoms): 636 s on 16 vCPUs (AMD EPYC).", "r²SCAN relaxation of a slab, in VASP, 10 runs (48 atoms): 457 to 3,982 s each on 32 vCPUs (AMD EPYC, Intel Xeon).", "r²SCAN trial of moments, in VASP, 7 runs (48 atoms): 237 to 1,988 s each on 32 vCPUs (AMD EPYC, Intel Xeon).", "r²SCAN relaxation of a slab, from a shake, in VASP, 3 runs (48 atoms): 612 to 1,768 s each on 32 vCPUs (AMD EPYC).", "a search of a guest's sites on the learned potential PET-MAD (48 atoms): 411 s on 16 vCPUs (AMD EPYC).", "r²SCAN single point of the closed cell, in VASP, 5 runs (48 atoms): 57 to 289 s each on 32 vCPUs (AMD EPYC).", "r²SCAN single point of a slab, in VASP, 6 runs (48 atoms): 183 to 1,491 s each on 32 vCPUs (AMD EPYC, Intel Xeon).", "r²SCAN single point of a partly opened cut, in VASP, 14 runs (48 atoms): 276 to 1,633 s each on 32 vCPUs (AMD EPYC, Intel Xeon).", "PBEsol relaxation of the crystal, in VASP (2 atoms): 32 s on 16 vCPUs (AMD EPYC).", "PBEsol single point of the closed cell, in VASP, 2 runs (48 atoms): 148 to 170 s each on 32 vCPUs (AMD EPYC, Intel Xeon).", "PBEsol single point of a slab, in VASP, 4 runs (48 atoms): 252 to 568 s each on 32 vCPUs (AMD EPYC).", "PBEsol single point of a partly opened cut, in VASP, 2 runs (48 atoms): 179 to 192 s each on 32 vCPUs (AMD EPYC).", "r²SCAN+rVV10 single point of the closed cell, in VASP, 2 runs (48 atoms): 170 to 219 s each on 32 vCPUs (AMD EPYC).", "r²SCAN+rVV10 single point of a slab, in VASP, 4 runs (48 atoms): 531 to 1,191 s each on 32 vCPUs (AMD EPYC).", "r²SCAN+rVV10 single point of a partly opened cut, in VASP, 2 runs (48 atoms): 232 to 390 s each on 32 vCPUs (AMD EPYC, Intel Xeon).", "HSE06 single point of the closed cell, in VASP, 2 runs (48 atoms): 252 to 492 s each on 32 vCPUs (AMD EPYC).", "HSE06 single point of a slab, in VASP, 2 runs (48 atoms): 743 to 1,066 s each on 32 vCPUs (AMD EPYC).", "r²SCAN relaxation of the crystal with its guest, in VASP (48 atoms): 218 s on 32 vCPUs (Intel Xeon).", "r²SCAN relaxation of the crystal with its guest, from a shake, in VASP (48 atoms): 517 s on 32 vCPUs (Intel Xeon)."]}